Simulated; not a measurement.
{"material": "C2/c Pd₅B₂(100) on R-3m KErS₂(10-14)", "family": "metals on semiconductors and insulators", "design": {"substrate": "KErS2", "film": "Pd5B2", "fit": 1}, "method": "One abrupt interface between two stoichiometric slabs in vacuum, at 0 K, with the film strained to the substrate. Indices are on the axes of each space group's standard setting. Each crystal was relaxed beforehand in r²SCAN+rVV10 in VASP. The learned potential PET-MAD ranked its faces and endings, and with D3 chose the arrangement, and but for magnetic metals and some other magnets set the film's thinning and inner displacements and each slab's far face, which DFT holds as they are. r²SCAN+rVV10 in our DFT code (PAW, 480 eV, dipole correction) relaxed up to 6 Å on each side of the interface, and the same atoms of each slab alone, for up to three pairs of endings. The values are those of the pair with the highest work of separation less the cost of its two cuts, which is the potential's less what the bare slabs gain in DFT. Band edges are those of the unstrained bulk crystals in HSE06, plus any spin–orbit shift from r²SCAN in VASP, lined up by the atoms' potentials in each slab's middle, and followed to the interface along any field there.", "check_against_measurements": {"summary": "The barriers were compared with published measurements on 249 pairs, whatever face was measured and with a pair's two barriers related by its measured gap, and were 0.45 eV off for electrons and 0.53 for holes (root mean square), with the largest misses on wide gaps. Their differences between two substrates under one metal beat predicting none, though for electrons only narrowly without the gaps of over 5 eV, but those between two metals on one substrate didn't: they were 0.44 eV off against 0.38, though 70% of those measured at 0.2 eV or more had the right sign. The works were compared with those of 62 pairs, mostly from liquid drops on ceramics or glass and then raised by 28% (the median by which the solid metals' calculated surface energies exceed their liquids' measured surface tensions), and were 0.76 J/m² too high on average, most of all on nitrides, SiC and diamond, and their differences were worse than predicting none (1.04 against 0.54 J/m²). The dipole is unchecked. Where two metals' barriers were calculated to differ by 0.65 eV or more, the measured difference was typically a third of that, so a ranking of metals is the calculation's, and may not hold in real contacts. The 25 electron barriers that were calculated at 0.6 eV or less, with 1.5 eV or more for holes, were 0.5 eV too low on average. About a fifth of the library was added after this comparison: most of its magnets, ordered alloys and semimetals, every crystal of over 24 atoms, and those with Pr, Nd or a noble gas. Eleven electron barriers with those metals, seven of them Cr's, were then 0.77 eV off, or 0.43 without Cr on BN, which was 2.2 eV too low. Three more were stopped unfinished.", "properties": {"electron barrier": {"bar": "missed, with an error in a change of substrate of 0.63 eV, against a bar of 0.40 and 1.31 for predicting no change", "least_change_taken_as_resolved": "0.65 eV"}, "hole barrier": {"bar": "missed, with an error in a change of substrate of 0.80 eV, against a bar of 0.40 and 1.71 for predicting no change", "least_change_taken_as_resolved": "0.8 eV"}}, "failed": {"a barrier's change between two metals on one substrate": "an error of 0.44 eV, against a bar of 0.40 and 0.38 for predicting no change", "work of separation": "an error in a change of 1.04 J/m², against a bar of 0.45 and 0.54 for predicting no change"}}, "known_limit": "Against measurements of liquid metals on crystals with a gap, this method's works of separation did worse than predicting no change. They are those of ideal, clean faces, and can be many times the measured ones, above all on diamond, SiC and nitrides. Where our DFT code holds a lanthanide's 4f shell in the core, it uses pslibrary's PAW files with an added f projector. That projector was set by agreement with VASP, so a repeat in VASP isn't wholly independent.", "warnings": ["The 4f electrons of Er are held in the core, as for a trivalent atom, by pslibrary's PAW files with an added f projector that was set by agreement with VASP.", "Nothing tests how far the two crystals would react in time, or whether this interface could be grown. Other faces, endings or oxygen contents can give very different values."], "substrate": {"formula": "KErS2", "space_group": "R-3m", "lattice_lengths_A": [3.98, 3.98, 21.797], "face": "(10-14)", "cells_in_the_ending": 1, "outer_planes_before_relaxing": "KErS, S at 0.4 Å, KErS at 3.0 Å", "on_the_relaxed_bare_face": "each element's outermost atom lies at a depth of 0.0 Å for K, 0.0 Å for S and 0.4 Å for Er", "hse06_gap_eV": 3.2, "r2scan_rvv10_gap_without_spin_orbit_coupling_eV": 2.67, "spin_orbit_coupling_included": true, "bare_ionisation_energy_eV": 5.35, "bare_electron_affinity_eV": 2.15}, "film": {"formula": "Pd5B2", "space_group": "C2/c", "lattice_lengths_A": [12.818, 4.963, 5.477], "face": "(100)", "cells_in_the_ending": 1, "outer_planes_before_relaxing": "Pd₂, Pd₂B₂ at 1.3 Å, Pd₂ at 2.7 Å", "on_the_relaxed_bare_face": "each element's outermost atom lies at a depth of 0.0 Å for Pd and 1.3 Å for B", "note": "The lattice lengths are the unstrained crystal's, and the bare levels the strained film's.", "bare_work_function_eV": 4.42}, "fit": "4 cells of Pd₅B₂(100) on 3 of KErS₂(10-14), with [010] along [3-2-1-1], in 102.6 Å² and 196 atoms; the film is strained by −0.7% and −5.0% in the plane and +4.2% along its normal", "values": {"electron_barrier_eV": 1.09, "hole_barrier_eV": 2.11, "work_of_separation_J_per_m2": 1.24, "shortest_distance_across_A": 2.42, "interface_dipole_eV": 1.18}, "standard_errors": {"electron_barrier_eV": 0.03, "hole_barrier_eV": 0.03, "interface_dipole_eV": 0.04, "shortest_distance_across_A": 0.01}, "definitions": {"electron_barrier_eV": "The substrate's conduction edge less the Fermi level.", "hole_barrier_eV": "The Fermi level less the substrate's valence edge.", "work_of_separation_J_per_m2": "The energy to part the interface into two relaxed slabs, with the film still strained.", "shortest_distance_across_A": "The shortest distance between an atom of the substrate and one of the film.", "interface_dipole_eV": "How far joining raises the film's levels against the substrate's, from where a common vacuum level puts them.", "standard_errors": "Rough allowances for tied endings, a field in a slab, charge in r²SCAN's bands or a semimetal's gap on the k-mesh. They aren't statistical, and leave out the method's own error."}, "search": ["the learned potential PET-MAD, with D3's dispersion, relaxed 48 placings of 3 pairs of endings, and has a work of separation of 1.27 J/m² for this one", "KErS₂ ends, before relaxing and in one cell of its face, in KErS, S at 0.4 Å, KErS at 3.0 Å", "Pd₅B₂ ends, before relaxing and in one cell of its face, in Pd₂, Pd₂B₂ at 1.3 Å, Pd₂ at 2.7 Å", "the potential has no spin, and was given Y in place of Er"], "other_endings": ["in the same DFT with Pd₅B₂ ending in Pd₂, Pd₂B₂ at 1.4 Å, Pd₂ at 2.7 Å, which ranks 0.01 J/m² behind: electron barrier 1.03 eV, hole barrier 2.17 eV, dipole +1.10 eV and work of separation 1.23 J/m², with a bare work function of 4.28 eV for Pd₅B₂ and Pd–S nearest across (its joined cell's furthest atom, of Pd, moved 0.35 Å)", "in the same DFT with Pd₅B₂ ending in Pd₂B₂, Pd₂ at 1.5 Å, Pd₂ at 2.4 Å, which ranks 0.22 J/m² behind: electron barrier 1.19 eV, hole barrier 2.01 eV, dipole +1.52 eV and work of separation 1.02 J/m², with a bare work function of 4.85 eV for Pd₅B₂ and B–S nearest across (its joined cell's furthest atom, of B, moved 0.61 Å)", "another pair of endings ties with the first, in this ranking or in the potential's alone, so its values could have come first"], "bonding": "shortest distance across 2.42 Å (Pd–S, the film's atom first); contacts within 1.17 times their covalent radii and 0.7 Å of both atoms' shortest: Pd–S 5.8 per nm² at 2.42–2.59 Å, Pd–Er 3.9 per nm² at 2.76–3.01 Å, Pd–K 2.9 per nm² at 2.85–2.99 Å", "structure": {"cell_A": [[3.98, 8.597, 0.0], [-7.959, 8.597, 0.0], [0.0, 0.0, 46.08]], "symbols": "S K Er S S K Er S S K Er S S K Er S S K Er S S K Er S S K Er S S K Er S S K Er S S K Er S S K Er S S K Er S S K Er S S K Er S S K Er S S K Er S S K Er S S K Er S S K Er S S K Er S S K Er S Pd Pd B B Pd Pd Pd Pd B B Pd Pd Pd Pd Pd Pd B B Pd Pd Pd Pd B B Pd Pd Pd Pd Pd Pd B B Pd Pd Pd Pd B B Pd Pd Pd Pd Pd Pd B B Pd Pd Pd Pd B B Pd Pd Pd Pd Pd Pd B B Pd Pd Pd Pd B B Pd Pd Pd Pd Pd Pd B B Pd Pd Pd Pd B B Pd Pd Pd Pd Pd Pd B B Pd Pd Pd Pd B B Pd Pd Pd Pd Pd Pd B B Pd Pd Pd Pd B B Pd Pd Pd Pd", "substrate_atoms": 84, "positions_from_the_learned_potential_A": [[-5.97, 8.5, 7.03], [-3.97, 14.63, 7.03], [-3.98, 10.24, 7.42], [-1.99, 12.16, 7.39], [-3.98, 10.36, 10.07], [-5.97, 7.91, 10.14], [-1.99, 12.28, 10.14], [-3.98, 14.13, 10.32], [-1.99, 12.27, 12.92], [-3.98, 9.83, 13.11], [-3.98, 14.12, 13.11], [-5.97, 7.38, 13.29], [-3.98, 14.11, 15.83], [-1.99, 11.67, 16.02], [-5.97, 7.37, 16.02], [-3.98, 9.22, 16.21], [-5.97, 7.36, 18.75], [-3.98, 13.51, 18.93], [-3.98, 9.21, 18.93], [-1.99, 11.07, 19.12], [-3.95, 9.21, 21.71], [-5.92, 6.79, 21.84], [-1.98, 11.09, 21.89], [-3.97, 12.98, 21.98], [-2.01, 11.17, 24.65], [-3.97, 8.83, 24.81], [-3.98, 13.14, 24.7], [-1.95, 14.94, 24.93], [1.99, 8.5, 7.03], [0.01, 6.03, 7.03], [0.0, 1.64, 7.42], [-5.97, 12.16, 7.39], [0.0, 1.76, 10.07], [1.99, 7.91, 10.14], [-5.97, 12.28, 10.14], [-0.0, 5.53, 10.32], [-5.97, 12.27, 12.92], [0.0, 1.23, 13.11], [0.0, 5.53, 13.11], [1.99, 7.38, 13.29], [0.0, 5.51, 15.83], [-5.97, 11.67, 16.02], [1.99, 7.37, 16.02], [0.0, 0.63, 16.21], [1.99, 7.36, 18.75], [0.0, 4.91, 18.93], [0.0, 0.61, 18.93], [-5.97, 11.07, 19.12], [-0.0, 0.58, 21.66], [1.94, 6.75, 21.83], [-5.96, 11.06, 21.89], [-0.04, 4.31, 22.07], [-5.9, 11.08, 24.62], [3.89, 8.53, 24.56], [0.02, 4.21, 24.82], [1.9, 6.18, 24.87], [-1.99, 8.5, 7.03], [-3.97, 6.03, 7.03], [0.0, 10.24, 7.42], [-1.99, 3.56, 7.39], [0.0, 10.36, 10.07], [-1.99, 7.91, 10.14], [-1.99, 3.68, 10.14], [-3.98, 5.53, 10.32], [-1.99, 3.67, 12.92], [0.0, 9.83, 13.11], [-3.98, 5.53, 13.11], [-1.99, 7.38, 13.29], [-3.98, 5.51, 15.83], [-1.99, 3.07, 16.02], [-1.99, 7.37, 16.02], [0.0, 9.22, 16.21], [-1.99, 7.36, 18.75], [-3.98, 4.91, 18.93], [0.0, 9.21, 18.93], [-1.99, 2.47, 19.12], [-0.02, 9.18, 21.71], [-1.99, 6.76, 21.89], [-2.01, 2.44, 21.91], [-3.96, 4.35, 22.13], [-2.05, 2.37, 24.73], [-0.18, 8.53, 24.86], [-3.96, 4.41, 24.93], [-1.99, 6.19, 25.02], [-3.06, 15.1, 39.05], [1.94, 6.57, 39.0], [3.46, 7.84, 38.49], [-3.03, 13.17, 38.46], [2.2, 9.15, 37.63], [-4.88, 13.16, 37.61], [-4.54, 15.59, 36.42], [-2.41, 13.73, 36.4], [2.19, 8.04, 35.1], [-4.04, 13.93, 35.1], [-6.09, 7.56, 34.98], [1.76, 5.16, 35.0], [-2.33, 13.78, 33.65], [-4.54, 15.49, 33.67], [-4.76, 13.1, 32.39], [2.32, 9.1, 32.39], [1.89, 6.19, 32.17], [-2.82, 15.34, 32.15], [-2.32, 13.72, 30.89], [-4.49, 15.47, 30.91], [1.77, 5.08, 29.83], [-6.02, 7.59, 29.8], [-2.55, 12.51, 28.37], [-3.66, 16.41, 28.43], [-3.78, 14.27, 28.38], [2.13, 7.66, 28.4], [-6.03, 7.48, 27.06], [1.77, 5.17, 27.09], [-5.05, 10.8, 39.05], [-0.05, 2.27, 39.0], [1.47, 3.54, 38.49], [-5.02, 8.88, 38.46], [0.21, 4.85, 37.63], [-6.87, 8.86, 37.61], [-6.53, 11.29, 36.42], [-4.4, 9.44, 36.4], [0.2, 3.75, 35.1], [-6.03, 9.63, 35.1], [-4.1, 11.86, 34.98], [-0.23, 0.86, 35.0], [-4.32, 9.48, 33.65], [-6.53, 11.2, 33.67], [-6.75, 8.79, 32.4], [0.34, 4.81, 32.37], [-0.1, 1.88, 32.16], [-4.81, 11.05, 32.2], [-4.34, 9.45, 30.91], [-6.48, 11.22, 30.93], [-0.21, 0.75, 29.95], [-4.03, 11.91, 29.83], [-4.48, 8.22, 28.35], [-5.68, 12.12, 28.45], [-5.75, 9.98, 28.48], [0.12, 3.39, 28.43], [-4.12, 11.72, 27.09], [-0.13, 0.93, 27.25], [-2.06, 4.36, 39.05], [-1.04, 13.01, 39.0], [-3.5, 5.69, 38.49], [-2.03, 2.43, 38.46], [-4.77, 7.0, 37.63], [0.09, 11.01, 37.61], [-3.54, 4.84, 36.42], [-1.42, 2.99, 36.4], [-4.78, 5.89, 35.1], [0.93, 11.78, 35.1], [-1.12, 5.41, 34.98], [-1.23, 11.6, 35.0], [-1.33, 3.04, 33.65], [-3.54, 4.75, 33.67], [0.21, 10.96, 32.35], [-4.64, 6.93, 32.35], [-1.1, 12.64, 32.19], [-1.85, 4.61, 32.17], [-1.31, 3.04, 30.89], [-3.53, 4.71, 30.9], [-1.27, 11.44, 29.71], [-1.03, 5.56, 29.88], [-1.38, 1.94, 28.63], [-2.69, 5.64, 28.56], [-2.78, 3.62, 28.42], [-0.96, 13.91, 28.38], [-1.0, 5.57, 27.17], [-1.37, 11.37, 26.96], [-0.07, 8.66, 39.05], [-3.03, 8.72, 39.0], [-1.51, 9.99, 38.49], [-0.04, 6.73, 38.46], [-2.78, 11.3, 37.63], [-1.9, 6.71, 37.61], [-1.55, 9.14, 36.42], [0.57, 7.29, 36.4], [-2.79, 10.19, 35.1], [-1.06, 7.48, 35.1], [0.87, 9.71, 34.98], [-3.22, 7.31, 35.0], [0.66, 7.33, 33.65], [-1.55, 9.05, 33.67], [-1.79, 6.66, 32.4], [-2.64, 11.23, 32.33], [-3.09, 8.33, 32.17], [0.14, 8.9, 32.2], [0.7, 7.36, 30.9], [-1.53, 9.03, 30.92], [-3.28, 7.18, 29.84], [0.98, 9.82, 29.8], [0.56, 6.22, 28.53], [-0.51, 10.02, 28.31], [-0.72, 7.98, 28.42], [-2.93, 9.6, 28.43], [1.18, 10.03, 26.98], [-3.2, 7.09, 27.1]], "relaxed_positions_A": [[-5.97, 8.5, 7.03], [-3.97, 14.63, 7.03], [-3.98, 10.24, 7.42], [-1.99, 12.16, 7.39], [-3.98, 10.36, 10.07], [-5.97, 7.91, 10.14], [-1.99, 12.28, 10.14], [-3.98, 14.13, 10.32], [-1.99, 12.27, 12.92], [-3.98, 9.83, 13.11], [-3.98, 14.12, 13.11], [-5.97, 7.38, 13.29], [-3.98, 14.11, 15.83], [-1.99, 11.67, 16.02], [-5.97, 7.37, 16.02], [-3.98, 9.22, 16.21], [-5.97, 7.36, 18.75], [-3.98, 13.51, 18.93], [-3.98, 9.21, 18.93], [-1.99, 11.07, 19.12], [-3.96, 9.23, 21.67], [-5.92, 6.79, 21.83], [-1.97, 11.09, 21.85], [-3.96, 12.95, 21.98], [-2.01, 11.17, 24.59], [-3.98, 8.84, 24.78], [-3.97, 13.11, 24.66], [-1.94, 14.89, 24.9], [1.99, 8.5, 7.03], [0.01, 6.03, 7.03], [0.0, 1.64, 7.42], [-5.97, 12.16, 7.39], [0.0, 1.76, 10.07], [1.99, 7.91, 10.14], [-5.97, 12.28, 10.14], [-0.0, 5.53, 10.32], [-5.97, 12.27, 12.92], [0.0, 1.23, 13.11], [0.0, 5.53, 13.11], [1.99, 7.38, 13.29], [0.0, 5.51, 15.83], [-5.97, 11.67, 16.02], [1.99, 7.37, 16.02], [0.0, 0.63, 16.21], [1.99, 7.36, 18.75], [0.0, 4.91, 18.93], [0.0, 0.61, 18.93], [-5.97, 11.07, 19.12], [0.0, 0.61, 21.63], [1.94, 6.75, 21.81], [-5.96, 11.07, 21.86], [-0.03, 4.28, 22.06], [-5.9, 11.09, 24.58], [3.91, 8.53, 24.53], [0.04, 4.2, 24.77], [1.91, 6.15, 24.82], [-1.99, 8.5, 7.03], [-3.97, 6.03, 7.03], [0.0, 10.24, 7.42], [-1.99, 3.56, 7.39], [0.0, 10.36, 10.07], [-1.99, 7.91, 10.14], [-1.99, 3.68, 10.14], [-3.98, 5.53, 10.32], [-1.99, 3.67, 12.92], [0.0, 9.83, 13.11], [-3.98, 5.53, 13.11], [-1.99, 7.38, 13.29], [-3.98, 5.51, 15.83], [-1.99, 3.07, 16.02], [-1.99, 7.37, 16.02], [0.0, 9.22, 16.21], [-1.99, 7.36, 18.75], [-3.98, 4.91, 18.93], [0.0, 9.21, 18.93], [-1.99, 2.47, 19.12], [-0.02, 9.2, 21.68], [-2.0, 6.76, 21.88], [-2.01, 2.44, 21.87], [-3.95, 4.32, 22.12], [-2.03, 2.38, 24.67], [-0.16, 8.52, 24.83], [-3.96, 4.37, 24.88], [-2.01, 6.15, 24.96], [-3.04, 15.08, 39.03], [1.97, 6.55, 38.98], [3.49, 7.82, 38.47], [-3.0, 13.16, 38.44], [2.22, 9.13, 37.61], [-4.86, 13.14, 37.59], [-4.51, 15.57, 36.4], [-2.39, 13.72, 36.39], [2.21, 8.02, 35.08], [-4.02, 13.91, 35.08], [-6.07, 7.54, 34.96], [1.78, 5.14, 34.98], [-2.31, 13.76, 33.63], [-4.51, 15.48, 33.65], [-4.75, 13.09, 32.36], [2.34, 9.08, 32.35], [1.91, 6.17, 32.13], [-2.8, 15.32, 32.13], [-2.33, 13.71, 30.86], [-4.49, 15.47, 30.88], [1.77, 5.07, 29.8], [-6.02, 7.58, 29.77], [-2.55, 12.51, 28.35], [-3.68, 16.38, 28.43], [-3.79, 14.26, 28.36], [2.1, 7.65, 28.36], [-6.04, 7.46, 27.04], [1.77, 5.14, 27.04], [-5.03, 10.79, 39.03], [-0.02, 2.25, 38.98], [1.5, 3.52, 38.47], [-4.99, 8.86, 38.44], [0.23, 4.83, 37.61], [-6.85, 8.84, 37.59], [-6.5, 11.27, 36.4], [-4.38, 9.42, 36.39], [0.22, 3.73, 35.08], [-6.01, 9.61, 35.08], [-4.08, 11.84, 34.96], [-0.21, 0.84, 34.98], [-4.3, 9.46, 33.63], [-6.5, 11.18, 33.65], [-6.74, 8.78, 32.37], [0.35, 4.8, 32.34], [-0.08, 1.87, 32.13], [-4.79, 11.04, 32.16], [-4.33, 9.44, 30.89], [-6.48, 11.21, 30.9], [-0.21, 0.74, 29.89], [-4.03, 11.89, 29.78], [-4.49, 8.22, 28.33], [-5.7, 12.1, 28.42], [-5.76, 9.96, 28.46], [0.1, 3.38, 28.41], [-4.13, 11.74, 27.05], [-0.13, 0.89, 27.22], [-2.04, 4.34, 39.03], [-1.02, 13.0, 38.98], [-3.48, 5.67, 38.47], [-2.01, 2.41, 38.44], [-4.75, 6.98, 37.61], [0.12, 10.99, 37.59], [-3.52, 4.83, 36.4], [-1.39, 2.97, 36.39], [-4.75, 5.88, 35.08], [0.95, 11.76, 35.08], [-1.09, 5.39, 34.96], [-1.21, 11.59, 34.98], [-1.31, 3.02, 33.63], [-3.52, 4.73, 33.65], [0.22, 10.94, 32.32], [-4.62, 6.92, 32.33], [-1.08, 12.62, 32.16], [-1.83, 4.59, 32.15], [-1.32, 3.02, 30.87], [-3.52, 4.71, 30.87], [-1.26, 11.44, 29.67], [-1.03, 5.54, 29.83], [-1.39, 1.93, 28.58], [-2.69, 5.63, 28.52], [-2.79, 3.62, 28.41], [-0.97, 13.91, 28.36], [-0.99, 5.56, 27.13], [-1.39, 11.37, 26.92], [-0.05, 8.64, 39.03], [-3.01, 8.7, 38.98], [-1.49, 9.97, 38.47], [-0.02, 6.71, 38.44], [-2.76, 11.28, 37.61], [-1.87, 6.69, 37.59], [-1.53, 9.12, 36.4], [0.6, 7.27, 36.39], [-2.76, 10.17, 35.08], [-1.04, 7.46, 35.08], [0.9, 9.69, 34.96], [-3.2, 7.29, 34.98], [0.68, 7.32, 33.63], [-1.53, 9.03, 33.65], [-1.78, 6.65, 32.37], [-2.62, 11.23, 32.32], [-3.07, 8.32, 32.15], [0.17, 8.88, 32.16], [0.69, 7.33, 30.86], [-1.52, 9.03, 30.89], [-3.26, 7.18, 29.79], [0.98, 9.8, 29.74], [0.55, 6.2, 28.5], [-0.52, 10.01, 28.27], [-0.74, 7.97, 28.39], [-2.94, 9.61, 28.41], [1.18, 10.05, 26.94], [-3.22, 7.06, 27.07]], "largest_force_eV_per_A": 0.015}, "run_times": ["structure search with the learned potential PET-MAD and D3 (196 atoms): 284 s on 16 vCPUs (Intel Xeon).", "r²SCAN+rVV10 potentials and edges of a bulk crystal in our DFT code (4 atoms): 4 s on 16 vCPUs (AMD EPYC).", "HSE06 band edges of a bulk crystal in our DFT code (4 atoms): 20 s on 16 vCPUs (AMD EPYC).", "r²SCAN+rVV10 relaxation of a slab in our DFT code, 7 runs (84 to 196 atoms): 116 to 840 s each on 16 vCPUs (Intel Xeon).", "r²SCAN+rVV10 single point of a slab in our DFT code, 3 runs (196 atoms): 390 to 531 s each on 60 vCPUs (AMD EPYC, Intel Xeon).", "r²SCAN+rVV10 single point of a slab in our DFT code, 4 runs (84 to 112 atoms): 171 to 302 s each on 16 vCPUs (Intel Xeon)."]}